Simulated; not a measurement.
{"formula": "SnCO3", "space_group": "Pnma", "property": "orbital make-up of the electronic states", "method": {"name": "r²SCAN+rVV10, with Löwdin's projections of the states", "program": "our DFT code", "known_error": "In our tests on 61 crystals, our DFT code and VASP agreed within 0.05 eV on a centre and 1 point on a share nine times in ten, but another choice of orbitals often changes a share by 10 to 60% of itself, and typically moves a centre by 0.1 eV, or by 0.3 for an early metal's d and 0.7 for a metal's p."}, "notes": ["Our DFT code projects the states on free atoms' orbitals, made orthogonal by Löwdin's method, and our own script averages over energy, so counts and shares are approximate.", "A shell's centre is the mean energy of the middle 80% of its filled states, over all its element's atoms, and its marks are the means around their 10% and 90% points. Its count includes its share of the bonds, so a formally empty shell has one too.", "What a shell has below the lowest energy that is counted, as in the 2s bands of N, O and F, is left out, so its count can be short.", "Energies are from the valence-band top, and states are counted down to −12 eV, or −17 for Sn 5s. A shell may have gaps between its marks, so its centre is a mean and needn't be a level. Weight in a distant band can pull a mark far out, and the centre too.", "The shares of the highest filled and the lowest empty state are means over any states that are degenerate with them. Those within 0.3 eV can differ, since a flatter band nearby can outweigh that state.", "The rest of the states lies in shells that aren't named, such as most elements' outer s, or in no orbital, as between the atoms.", "These states are calculated without spin–orbit coupling, which would split Sn 5p.", "The remaining notes are on the crystal's structure and ground state.", "The gap in r²SCAN+rVV10 is typically 20 to 30% too narrow, by our tests."], "caution": "The crystal's structure or ground state is in some doubt; see the notes after the results.", "values": {"filled_shells": {"Sn 5s": {"electrons_per_atom": 1.8, "centre_eV": -3.35, "lower_mark_eV": -8.6, "upper_mark_eV": -0.2}, "Sn 5p": {"electrons_per_atom": 1.0, "centre_eV": -3.39, "lower_mark_eV": -8.1, "upper_mark_eV": -0.3}, "C 2p": {"electrons_per_atom": 1.4, "centre_eV": -6.75, "lower_mark_eV": -7.9, "upper_mark_eV": -5.2}, "O 2p": {"electrons_per_atom": 4.7, "centre_eV": -4.01, "lower_mark_eV": -8.0, "upper_mark_eV": -1.1}}, "shares_within_0.3_eV_of_the_valence_band_top_percent": {"Sn 5s": 42, "O 2p": 40, "Sn 5p": 16, "C 2p": 1, "the rest": 2}, "shares_within_0.3_eV_of_the_conduction_band_bottom_percent": {"Sn 5p": 52, "C 2p": 26, "O 2p": 12, "Sn 5s": 1, "the rest": 8}, "shares_of_the_highest_filled_state_percent": {"O 2p": 42, "Sn 5s": 42, "Sn 5p": 15, "the rest": 1}, "shares_of_the_lowest_empty_state_percent": {"Sn 5p": 48, "C 2p": 34, "O 2p": 12, "the rest": 7}}, "structure": {"cell": {"a": 5.903, "b": 5.136, "c": 9.011}, "sites": [["Sn", "4c", 0.2492, 0.25, 0.0744], ["C", "4c", 0.3915, 0.25, 0.6705], ["O", "4c", 0.3975, 0.25, 0.5255], ["O", "8d", 0.116, 0.5322, 0.2392]], "relaxed_in": "r²SCAN+rVV10", "starting_structure": "a guess, made by putting other elements into another crystal's structure, and relaxing or resizing it with learned potentials"}, "ground_state": {"method": "r²SCAN+rVV10", "program": "our DFT code", "energy_above_hull_meV_per_atom": 174, "magnetic_order": "none"}, "notes_on_the_results": {"notes": ["The remaining notes are on the crystal's structure and ground state.", "Learned potentials relaxed some other structures of this formula and put them higher, and DFT didn't calculate them, so one may still be lower."]}, "run_times": {"this_property": ["Our DFT code, r²SCAN+rVV10 single point with density of states (20 atoms, 75 k-points, 660-point k-mesh for the density of states): 30 s on 16 vCPUs (AMD EPYC)."]}}